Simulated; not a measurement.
{"series": "Competing phases: a (110) superlattice of perovskite SrTiO₃ and BaZrO₃, stress-free", "what_changes": "the number of planes of each", "about": "These values are gathered from the members' own records, and the series may have further members that aren't given here. A pair of members is compared in the methods that have both. The methods disagree on it if two put it in opposite orders, each by more than any stated margin, and it's otherwise too close to tell if one is within that margin. Signs are counted likewise. A percentage is null where the mean size is within the margin. Agreement between methods doesn't show that they're right.", "quantities": [{"quantity": "its energy over the compounds into which it could split, in meV per formula unit", "methods_and_checks": ["DFT in VASP at 0 K, in small ordered cells, from structures that the learned potential PET-MAD proposed. Each functional has its own relaxations, but for HSE06, which is on the r²SCAN+rVV10 structures. For such cells it has no check against measurements."], "members": [{"member": "3 and 1", "r²SCAN+rVV10": 133.7, "PBEsol": 112.7, "LDA": 130.9, "HSE06": 120.4}, {"member": "1 and 1", "r²SCAN+rVV10": 163.9, "PBEsol": 134.5, "LDA": 158.8, "HSE06": 143.9}, {"member": "2 and 2", "r²SCAN+rVV10": 145.1, "PBEsol": 121.8, "LDA": 143.4, "HSE06": 126.6}], "agreement": {"margin": 1.5, "all methods": {"on_each_member's_sign": {"agree": 3, "disagree": 0}, "on_each_pair's_order": {"agree": 3, "disagree": 0}}, "PBEsol against r²SCAN+rVV10": {"on_each_member's_sign": {"agree": 3, "disagree": 0}, "on_each_pair's_order": {"agree": 3, "disagree": 0}, "mean_difference": -24.6, "mean_absolute_difference_as_percent_of_the_mean_size": 16.6, "mean_absolute_difference_in_changes_between_members_as_percent_of_their_mean_size": 27.8}, "LDA against r²SCAN+rVV10": {"on_each_member's_sign": {"agree": 3, "disagree": 0}, "on_each_pair's_order": {"agree": 3, "disagree": 0}, "mean_difference": -3.2, "mean_absolute_difference_as_percent_of_the_mean_size": 2.2, "mean_absolute_difference_in_changes_between_members_as_percent_of_their_mean_size": 11.3}, "HSE06 against r²SCAN+rVV10": {"on_each_member's_sign": {"agree": 3, "disagree": 0}, "on_each_pair's_order": {"agree": 3, "disagree": 0}, "mean_difference": -17.3, "mean_absolute_difference_as_percent_of_the_mean_size": 11.7, "mean_absolute_difference_in_changes_between_members_as_percent_of_their_mean_size": 22.2}}}]}